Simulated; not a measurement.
{"title": "Ordered monolayers of R–PO(OH)₂ (R = ethyl) on bare α-Al₂O₃(0001)", "method": "Plane-wave PAW DFT in VASP 6.6.1, at 0 K with no vibrations. rev-vdW-DF2 relaxed the structures, and r²SCAN+rVV10, optB88-vdW and BEEF-vdW are single points on those. The three vdW-DFs use VASP's recommended PAW datasets at 500 eV, and r²SCAN+rVV10 harder ones at 600 eV. The single points have real-space projectors, a dipole correction and on a metal a finer mesh of k-points than the relaxations. Smearing is Gaussian, of 0.15 eV on a metal and otherwise 0.03, and energies are extrapolated to none. At each density, rigid molecules with extended chains were packed from random starts, the learned potential PET-MAD-S with D3 relaxed and varied the best of those, and DFT relaxed the lowest few. The free molecule is the lowest of up to four conformers, with its chain extended. A second search on the potential began from the lowest arrangements of the heads and their protons that it had found with ethyl tails.", "known_errors": "This kind of calculation missed our marks against measured monolayers, each of which was compared at its measured density, or else at the one with the lowest energy per molecule. For 33 layers the change of work function was off by 0.5 to 0.6 eV (69 to 87%, by the functional), mostly too negative, which is about as poor as guessing one value. Only 8 of those were measured from a clean face, and there rev-vdW-DF2 was off by 0.4 eV (56%). The tilts of 22 were off by 23° (109%), mostly too large. The thicknesses of 13 were off by 18%, and the densities of 18 by 19%, both mostly too small. The energies are unchecked. A second, harder search of 55 random layers found a packing over 0.1 eV lower for 3 of them, by up to 0.3 eV (16%). It moved their changes of work function, which depend strongly on the packing, by about 0.14 eV (12%) on average, and by up to 1.6 eV. Finer k-points moved 16 layers' energies by at most 0.02 eV (0.3% on average). The layer is a perfect crystal with at most three molecules in its cell, on a flat face. So small a cell can space the heads unevenly, which overstates a layer's crowding. A real layer has disordered chains, domains and pinholes, and may rebuild the face, as thiolates do on Cu, Ag and Au by binding adatoms. The search started from the stated form of the head, with acidic protons free to move, so another form may be lower. No barrier to forming the layer, or to its falling apart, was calculated. The energies leave out the entropy that a gas loses on binding, and any solvent, so they don't by themselves say which density forms. ", "face": {"name": "bare α-Al₂O₃(0001)", "made": "The slab was cut from the bulk crystal, with 4 Al–O₃–Al layers, of which the lowest is held. Its back is bare and relaxed. It keeps the lattice constants of r²SCAN+rVV10, and was relaxed again in each layer's own cell."}, "molecule": {"formula": "C₂H₇O₃P", "smiles": "OP(=O)(O)CC", "R": "ethyl"}, "equation": "R–PO(OH)₂ → RPO₃H* + H*", "notation": "* marks what is on the face, and a negative energy is downhill from the clean face and the gas. The H* is on one of the face's anions. A tilt is from the face's normal, and the thickness runs from the clean face's highest atom to each molecule's highest, both other than H, and is averaged over the cell's molecules. The change of work function is that of the vacuum level over the face, against that under the slab. It leaves out band bending.", "layers": [{"molecules_per_nm²": 5.11, "area_per_molecule_Å²": 19.6, "molecules_in_the_cell": 1, "k_points": "4×4", "energy_of_the_equation_per_molecule_eV": {"rev-vdW-DF2": -3.52, "r²SCAN+rVV10": -3.85, "optB88-vdW": -3.76, "BEEF-vdW": -2.91}, "energy_per_area_in_rev-vdW-DF2_eV_per_nm²": -18.0, "change_of_work_function_eV": {"rev-vdW-DF2": -0.2, "r²SCAN+rVV10": -0.05, "optB88-vdW": -0.18, "BEEF-vdW": -0.05}, "thickness_Å": 5.0, "each_molecule's_bonds_to_the_face_Å": ["O–Al 1.81, O–Al 1.84, O–Al 1.86"], "packings_relaxed_with_the_potential": 238, "DFT's_other_packings_above_it_eV_per_molecule": [0.04], "notes_on_the_results": {"doubts": ["Protons moved as it relaxed. In each cell the molecules have given 2 to the face, where by the equation they give 1. The values are of the relaxed structure.", "One of the face's Al has moved by 1.9 Å under the layer, and the values include that change of the face."]}}, {"molecules_per_nm²": 3.41, "area_per_molecule_Å²": 29.3, "molecules_in_the_cell": 2, "k_points": "2×4", "energy_of_the_equation_per_molecule_eV": {"rev-vdW-DF2": -3.77, "r²SCAN+rVV10": -3.98, "optB88-vdW": -3.99, "BEEF-vdW": -3.39}, "energy_per_area_in_rev-vdW-DF2_eV_per_nm²": -12.9, "change_of_work_function_eV": {"rev-vdW-DF2": -0.82, "r²SCAN+rVV10": -0.75, "optB88-vdW": -0.82, "BEEF-vdW": -0.73}, "thickness_Å": 5.3, "each_molecule's_bonds_to_the_face_Å": ["O–Al 1.80", "O–Al 1.80, O–Al 1.80, O–Al 1.85"], "packings_relaxed_with_the_potential": 480, "DFT's_other_packings_above_it_eV_per_molecule": [0.05, 0.1, 0.24], "notes_on_the_results": {"doubts": ["Protons moved as it relaxed. In each cell the molecules have given 3 to the face, where by the equation they give 2. The values are of the relaxed structure.", "Protons have made water of 1 of the face's own O in each cell, which stays in the layer.", "One of the face's Al has moved by 2.0 Å under the layer, and the values include that change of the face."]}}, {"molecules_per_nm²": 2.56, "area_per_molecule_Å²": 39.1, "molecules_in_the_cell": 1, "k_points": "2×4", "energy_of_the_equation_per_molecule_eV": {"rev-vdW-DF2": -4.54, "r²SCAN+rVV10": -4.83, "optB88-vdW": -4.75, "BEEF-vdW": -4.18}, "energy_per_area_in_rev-vdW-DF2_eV_per_nm²": -11.6, "change_of_work_function_eV": {"rev-vdW-DF2": -0.47, "r²SCAN+rVV10": -0.39, "optB88-vdW": -0.46, "BEEF-vdW": -0.37}, "thickness_Å": 5.3, "each_molecule's_bonds_to_the_face_Å": ["O–Al 1.79, O–Al 1.81, O–Al 1.85"], "packings_relaxed_with_the_potential": 240, "notes_on_the_results": {"doubts": ["Protons moved as it relaxed. In each cell the molecules have given 2 to the face, where by the equation they give 1. The values are of the relaxed structure.", "One of the face's Al has moved by 2.0 Å under the layer, and the values include that change of the face."]}}], "between_the_densities": {"molecules_per_nm²_with_the_lowest_energy_per_molecule": {"rev-vdW-DF2": 2.56, "r²SCAN+rVV10": 2.56, "optB88-vdW": 2.56, "BEEF-vdW": 2.56}, "one_density_is_within_0.05_eV_of_the_lowest_in_every_method": true, "energy_of_each_added_molecule_eV": {"from 2.56 to 3.41 per nm²": {"rev-vdW-DF2": -1.5, "r²SCAN+rVV10": -1.4, "optB88-vdW": -1.7, "BEEF-vdW": -1.0}, "from 3.41 to 5.11 per nm²": {"rev-vdW-DF2": -3.0, "r²SCAN+rVV10": -3.6, "optB88-vdW": -3.3, "BEEF-vdW": -1.9}}, "note": "An added molecule's energy is a small difference between two layers, which magnifies their errors several times."}, "structure_of_one_layer": {"molecules_per_nm²": 5.11, "cell_Å": [[4.491, -1.556, 0.0], [-0.898, 4.668, 0.0], [0.0, 0.0, 30.0]], "atoms_Å": ["Al 0.00 0.00 1.00 held", "O 2.92 -0.97 1.14 held", "O 3.87 1.45 1.14 held", "O 1.30 1.07 1.14 held", "Al 0.90 2.59 2.00 held", "Al 2.70 0.52 2.30", "O 0.62 4.04 3.30", "O -0.22 1.62 3.29", "O 2.30 2.11 3.31", "Al 0.01 0.00 4.18", "Al 0.90 2.58 4.64", "O -0.61 3.21 5.50", "O 1.08 0.94 5.49", "O 2.20 3.60 5.51", "Al 2.68 0.54 6.39", "Al -0.07 -0.08 6.79", "O 2.43 1.91 7.63", "O 1.56 -0.35 7.69", "O 4.21 -0.11 7.79", "Al 1.52 1.19 9.04", "O 4.06 3.20 10.11", "P 4.22 1.72 10.49", "O 3.01 0.86 10.06", "O 5.51 1.16 9.86", "C 4.37 1.58 12.28", "C 5.53 2.40 12.84", "H 3.66 -0.17 8.61", "H 4.49 0.51 12.48", "H 3.41 1.89 12.72", "H 6.46 2.15 12.31", "H 5.67 2.20 13.91", "H 5.35 3.47 12.70", "H 1.76 -1.28 7.96"]}, "run_times": ["rev-vdW-DF2 relaxation of a molecule in VASP, with the learned potential PET-MAD-S choosing the steps, 4 runs (13 atoms): 267 to 463 s each on 32 vCPUs (AMD EPYC, Intel Xeon).", "single points of a molecule in VASP, in rev-vdW-DF2, optB88-vdW, BEEF-vdW (13 atoms): 203 s on 32 vCPUs (Intel Xeon).", "single points of a molecule in VASP, in r²SCAN+rVV10 (13 atoms): 279 s on 32 vCPUs (AMD EPYC).", "search over packings with the learned potential PET-MAD-S and D3, 52 runs (33 to 53 atoms): 109 to 437 s each on 16 vCPUs (AMD EPYC, Intel Xeon).", "rev-vdW-DF2 relaxation in VASP, with the learned potential PET-MAD-S choosing the steps, 6 runs (20 to 40 atoms): 287 to 1,398 s each on 16 vCPUs (AMD EPYC).", "single points in VASP, in rev-vdW-DF2, optB88-vdW, BEEF-vdW, 3 runs (20 to 40 atoms): 266 to 382 s each on 16 vCPUs (AMD EPYC, Intel Xeon).", "single points in VASP, in r²SCAN+rVV10, 6 runs (20 to 86 atoms): 283 to 1,069 s each on 32 vCPUs (AMD EPYC, Intel Xeon).", "single points in VASP, in rev-vdW-DF2, with spin (33 atoms): 243 s on 16 vCPUs (AMD EPYC).", "search over packings with the learned potential PET-MAD-S and D3, 26 runs (86 atoms): 382 to 1,554 s each on 32 vCPUs (AMD EPYC, Intel Xeon).", "rev-vdW-DF2 relaxation in VASP, with the learned potential PET-MAD-S choosing the steps, 7 runs (53 to 86 atoms): 594 to 2,634 s each on 32 vCPUs (AMD EPYC, Intel Xeon).", "single points in VASP, in rev-vdW-DF2, optB88-vdW, BEEF-vdW, 3 runs (53 to 86 atoms): 559 to 816 s each on 32 vCPUs (AMD EPYC).", "single points in VASP, in rev-vdW-DF2, with spin, 2 runs (53 to 86 atoms): 319 to 548 s each on 32 vCPUs (AMD EPYC, Intel Xeon)."]}